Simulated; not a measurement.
{"formula": "GdY15O24", "space_group": "C2", "property": "refractive index and optical absorption", "method": {"name": "r²SCAN by independent particles, moved to HSE06's gap, without excitons, local fields, phonons or spin–orbit coupling", "program": "dft", "known_error": "We have no test on magnets, and in our tests on 54 other crystals with direct gaps over 1.2 eV, it missed the refractive index measured below the gap by 3% on average."}, "notes": ["In a magnet one shift for all transitions is crude, and those within an ion's own shell, which colour many such crystals, are missing. r²SCAN misplaces the f levels of Gd, so the transitions from or to them are unreliable.", "The remaining notes are on the crystal's structure and ground state.", "The gap in r²SCAN is typically 20 to 30% too narrow, by our tests.", "r²SCAN can choose the wrong magnetic order, or give one to a crystal that really has none."], "caution": "The crystal's structure or ground state is in some doubt; see the notes after the results.", "values": {"refractive_index_at_long_wavelengths": 1.89, "electronic_permittivity": 3.57, "refractive_index_at_589_nm": 1.92, "birefringence_at_long_wavelengths": 0.0, "birefringence_at_589_nm": 0.0, "abbe_number": 44, "onset_of_direct_absorption_at_1_per_μm_eV": 5.71, "onset_above_band_gap_eV": 0.12, "onset_of_direct_absorption_at_10_per_μm_eV": 6.45, "direct_absorption_at_589_nm_per_μm": 0, "efficiency_of_an_ideal_solar_cell_0.5_μm_thick_by_direct_absorption_percent": 0.0}, "structure": {"cell": {"a": 15.011, "b": 10.625, "c": 10.62, "beta": 134.96}, "sites": [["Gd", "2a", 0, -0.0004, 0], ["Y", "2a", 0, 0.5005, 0], ["Y", "2b", 0, 0.4352, 0.5], ["Y", "2b", 0, 0.9353, 0.5], ["Y", "4c", 0.0329, 0.2183, 0.7827], ["Y", "4c", 0.0325, 0.7172, 0.283], ["Y", "4c", 0.2494, 0.2171, 0.7489], ["Y", "4c", 0.2494, 0.4675, 0.5315], ["Y", "4c", 0.2498, 0.4679, 0.0327], ["Y", "4c", 0.2496, 0.7183, 0.7494], ["O", "4c", 0.1091, 0.0878, 0.7074], ["O", "4c", 0.1093, 0.3479, 0.0111], ["O", "4c", 0.1092, 0.5879, 0.5111], ["O", "4c", 0.1108, 0.8459, 0.2106], ["O", "4c", 0.1194, 0.3164, 0.4789], ["O", "4c", 0.1202, 0.6197, 0.9797], ["O", "4c", 0.12, 0.8165, 0.7607], ["O", "4c", 0.1213, 0.1201, 0.264], ["O", "4c", 0.1521, 0.3586, 0.7819], ["O", "4c", 0.1514, 0.5764, 0.2813], ["O", "4c", 0.1515, 0.8585, 0.5218], ["O", "4c", 0.1532, 0.0789, 0.0223]], "relaxed_in": "r²SCAN", "starting_structure": "a guess, made by putting other elements into another crystal's structure, and relaxing or resizing it with learned potentials"}, "ground_state": {"method": "r²SCAN", "program": "dft", "energy_above_hull_meV_per_atom": 0, "magnetic_order": "ferromagnetic", "kind_of_order_is_decided_in_this_method": false}, "notes_on_the_results": {"notes": ["Every transition is moved up by 1.05 eV, which makes the least direct gap 5.62 eV, as in HSE06. The band gap in HSE06 is 5.59 eV, and without a phonon or the flip of a spin nothing is absorbed between the two.", "The transition across r²SCAN's least direct gap, at Γ, is allowed: its Kane energy 2|p|²/m is 1.56 eV, as a mean over polarisations. That is summed over the 2 transitions within about 0.03 eV of the lowest. Another strong transition lies only 0.08 eV higher, and isn't counted.", "The polarisations' onsets lie close together: their spread, from where one reaches 1 per μm to where all do, is 0.02 eV.", "Up to 13 eV, the mean ε₂, smoothed, has peaks of 4.7 at 8.9 eV and 5.4 at 11.1 eV.", "The onsets share the error of HSE06's gap. In our tests on crystals other than halides to which it gave 4 to 6 eV, HSE06 missed 14 measured band gaps by 0.4 eV on average, nearly always too narrow, and 28 edges of absorption by as much, either way.", "The remaining notes are on the crystal's structure and ground state.", "The magnetic order is undecided, since the lowest states are too close to rank with confidence. The spins lie 9.2 Å or more apart and hardly couple, so they would be paramagnetic at all but the lowest temperatures."]}, "run_times": {"this_property": ["HSE06 single point with band energies (40 atoms, 2×2×2 k-mesh, bands at 3 k-points, spin-polarised): 2.0 min on 16 vCPUs (AMD EPYC).", "r²SCAN single point with independent-particle optics, 2 runs (40 atoms, 72 k-points, spin-polarised): 4.7 min (1 k-point for the optics, 165 empty bands) and 66 min (212 empty bands) on 16 vCPUs (AMD EPYC).", "Together these used 19 vCPU-hours."]}}